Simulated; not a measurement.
{"formula": "AuIn5Te8", "space_group": "C2", "property": "surface energy and band edges", "of": {"face": "(1 1 -1)", "terminations": ["Te, with Te at 0.10 Å and In at 0.78 Å beneath it as cut", "2 Te, with AuIn at 0.77 Å beneath it as cut"]}, "method": {"name": "r²SCAN+rVV10 on a slab", "program": "dft"}, "notes": ["The cut breaks 3.5 In–Te (2.77 to 2.86 Å) and 1.2 Au–Te (2.74 Å) bonds per nm², for the two new faces together.", "The slab's two sides differ, so its energy and stress are their means, and any pair of numbers is in the order of the terminations.", "The slab is bare and stoichiometric. A learned potential (PET-OMat) chose its cut.", "The values leave out spin–orbit coupling.", "The remaining notes are on the crystal's structure and ground state.", "The ground state's two gaps alone don't show whether spin–orbit coupling has inverted the bands.", "Without spin–orbit coupling, a narrow gap in r²SCAN+rVV10 of a compound of Sb, Te, Hg or Tl can be too wide as well as too narrow.", "With spin–orbit coupling a gap in r²SCAN+rVV10 is usually too narrow, unless the bands are inverted, so it needn't be nearer the real one than the gap without."], "caution": "Some of these results are doubtful; see the notes after them.", "values": {"mean_surface_energy_J_per_m2": null, "ionisation_energy_eV": null, "electron_affinity_eV": null}, "structure": {"cell": {"a": 8.832, "b": 12.441, "c": 8.834, "beta": 90.15}, "sites": [["Au", "2a", 0, 0, 0], ["In", "2a", 0, 0.485, 0], ["In", "2b", 0, 0.0086, 0.5], ["In", "2b", 0, 0.4952, 0.5], ["In", "4c", 0.2367, 0.2466, 0.2431], ["Te", "4c", 0.0194, 0.6331, 0.2474], ["Te", "4c", 0.034, 0.1334, 0.7575], ["Te", "4c", 0.2396, 0.8619, 0.0261], ["Te", "4c", 0.2453, 0.8603, 0.4751]], "relaxed_in": "r²SCAN+rVV10", "starting_structure": "a guess, made by putting other elements into another crystal's structure, and relaxing or resizing it with learned potentials", "slab": {"atoms": 42, "thickness_A": 16.8, "surface_cell": {"a": 7.63, "b": 11.66, "gamma": 102.5}}}, "ground_state": {"method": "r²SCAN+rVV10", "program": "dft", "energy_above_hull_meV_per_atom": 0, "magnetic_order": "none"}, "notes_on_the_results": {"notes": ["As cut, the slab has an electric field inside, from a polar cut or from charge that passes between its sides, and it wasn't relaxed. Another termination of this face needn't have one. Such a field tilts a slab's levels, and makes its energy depend on its thickness. So its figures are unreliable, and none is given as a value."], "on_the_method": {"known_error": "None applies, since it gives no value."}}, "run_times": {"this_property": ["The learned potential PET-OMat, first guess at the structure, which DFT may not use (14 atoms): 8 s on 4 vCPUs (Intel Xeon).", "The learned potential PET-OMat, screening and relaxations of candidate slabs, 4 runs (at most 128 atoms): from 1.7 min (1 face) to 8.8 min (16 faces) on 16 vCPUs, summing to 15 min.", "r²SCAN+rVV10 relaxation in a fixed cell, 9 runs (cell with vacuum): from 45 s (28 atoms, 9 k-points, 6 steps) to 8.3 min (84 atoms, 15 k-points, 10 steps) on 16 vCPUs, summing to 24 min.", "r²SCAN+rVV10 single point, 33 runs: from 7 s (14 atoms, 4×4×4 k-mesh) to 12 min (84 atoms, 32 k-points, cell with vacuum) on 16 vCPUs, summing to 77 min.", "r²SCAN+rVV10 single point with band energies, 3 runs (cell with vacuum): from 2.6 min (42 atoms, 16 k-points, bands at 20 k-points) to 6.5 min (70 atoms, 12 k-points, bands at 14 k-points) on 16 vCPUs, summing to 12 min.", "r²SCAN+rVV10 single point with band energies, 2 runs (14 atoms, 45 k-points, bands at 1 k-point): 20 to 21 s each on 4 vCPUs (AMD EPYC).", "HSE06 single point with band energies (14 atoms, 45 k-points, bands at 3 k-points): 93 s on 32 vCPUs (Intel Xeon).", "HSE06 single point, 4 runs (cell with vacuum): from 2.0 min (42 atoms, 4 k-points) to 11 min (56 atoms, 6 k-points) on 16 vCPUs, summing to 21 min.", "Together these used 40 vCPU-hours.", "These runs were for 8 cuts of its faces together."]}}